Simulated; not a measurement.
{"property": "nucleation of a metal on a surface: a small cluster", "metal": "W", "atoms": 3, "substrate": "bare RuO₂(110)", "series": ["W clusters on bare RuO₂(110), by the number of atoms", "Clusters of 3 atoms on bare RuO₂(110), by the metal", "Clusters of 3 W atoms, by the substrate"], "slab": "The slab was cut from the bulk crystal, with 3 trilayers. The lowest is held at the bulk's places. Its cell has 108 atoms. This slab's lowest state is magnetic in r²SCAN+rVV10, and more weakly so in RPBE, which wasn't checked against a measurement.", "method": "Plane-wave PAW DFT, with a dipole correction, a 3×3 k-mesh and 0.15 eV of Gaussian smearing, from which the energies are extrapolated to none. PBEsol (cutoff 510 eV) chose the structures. r²SCAN+rVV10 (570 eV) and RPBE (510 eV) relaxed those again wherever they give a value, with no wider search. All are on r²SCAN+rVV10's lattice. In the DFT code each final energy had a search for lower electronic states with collinear spins, which doesn't try every magnetic order. There is no spin–orbit, zero-point or thermal term, and no vibrations were calculated. The free atom is in each method's lowest state, which needn't be the real atom's.", "search": "The learned potentials PET-MAD-S v1.6.0 and PET-OMat-S v1.0.0 (with D3) and a third one relaxed 530 random, grown and altered starts, and any that split or came within 4.3 Å of its periodic image was dropped. PBEsol at 450 eV on a 2×2 k-mesh shifted off Γ began to relax 9 of their low structures, and went on with 2, of which 1 had the full settings. A potential also chose some of the relaxations' steps, but every structure here ends on DFT's own forces (at most 0.06 eV/Å, or 0.08 in the other relaxed methods).", "definitions": "On the learned potentials most of this metal's clusters break bonds of this surface, so flat and heaped ones aren't compared. The energies are of the lowest structure that was met by relaxing clusters onto the surface, and include any reaction, so the binding against free atoms is only a lower bound. A positive binding is a gain.", "known_errors": "This method missed our own marks against measurements. In r²SCAN+rVV10, dimers' binding on metals had a median error of 47% (0.09 eV; always guessing the measured median gives 34%), too strong in 6 of 14, with the right sign in 10 of 11 changes over 0.1 eV. Lone atoms' binding, nearly all on metals, had a median error of 26% (0.53 eV; always guessing the measured median gives 15%), too strong in 21 of 26, with the right sign in 48 of 62 changes over 0.1 eV. Whether the flat cluster of six is the lower gave the observed wetting in 50 of 59 pairs, and wrongly said 'wets' in 9 and 'does not wet' in 0, while guessing that metals alone are wetted gets 50. No nitride, silica or passivated face was among these. A search of twice the effort from another seed, on 5 random pairs of this sort, ended over 0.1 eV lower for 3 of 10 structures and as much higher for 1 (by at most 0.6 eV, or 4% of that one's binding against free atoms).", "doubts": ["Some of these results are doubtful; see the notes after them."], "energies_eV": {"binding per atom, against lone adatoms": {"PBEsol": -0.52, "r²SCAN+rVV10": -0.99, "RPBE": -0.29}, "energy per atom over the bulk metal": {"PBEsol": -0.51, "r²SCAN+rVV10": -0.5, "RPBE": -0.69}, "binding per atom, against free atoms": {"PBEsol": 9.65, "r²SCAN+rVV10": 8.86, "RPBE": 8.35}}, "agreement_on_the_sign": {"binding per atom, against lone adatoms": "all 3 methods agree"}, "structures_in_PBEsol": {"surface_cell_ang": [[11.25, 0.0], [-4.16, 10.45]], "lowest": {"shape": "planar", "distances_between_neighbours_ang": [2.77, 2.83], "each_atom's_nearest_in_the_slab_ang": ["O 1.96, O 1.99, O 2.00", "O 1.80, O 1.86, O 1.88, O 1.99", "O 1.86, O 1.88, O 1.89, O 1.95"], "heights_over_the_clean_slab's_highest_atom_but_H_ang": [0.57, 0.66, 0.57], "slab_bonds_parted": {"O–Ru": 6}, "largest_move_of_a_slab_atom_but_H_ang": 4.09, "bader_charge_e": 5.88, "atoms'_Hirshfeld_moments_muB": [0.0, 0.0, 0.0], "moment_of_the_cell_muB": 4.3, "work_function_eV": 4.71, "binding_within_the_cluster_lifted_off_and_frozen_eV": 5.39, "binding_of_that_frozen_cluster_to_the_slab_eV": 23.55, "distance_to_its_periodic_image_ang": 6.8, "atoms_from_its_middle_ang": ["W -1.05 -0.20 -0.03", "W 1.01 -2.14 0.06", "W 0.04 2.34 -0.03"], "nearest_slab_atoms_ang": ["O 2.69 -1.50 0.21", "O -0.27 -1.51 1.26", "O -0.43 4.13 -0.24", "O 1.31 -3.95 -0.30", "O -0.66 1.23 1.31", "O 1.91 2.51 -0.28", "O -0.01 2.11 -1.97", "O -1.41 0.04 -1.94", "O 1.20 -1.71 -1.88", "Ru 0.62 0.19 -1.85", "Ru -0.08 -3.31 -1.87", "Ru 1.11 3.80 -1.89", "Ru -2.49 -1.62 -1.71", "Ru -2.04 1.95 -1.76", "Ru 3.22 -1.54 -1.81"]}}, "lone_adatom": {"binding_against_the_free_atom_eV": {"PBEsol": 10.17, "r²SCAN+rVV10": 9.85, "RPBE": 8.63}, "in_PBEsol": {"each_atom's_nearest_in_the_slab_ang": ["O 1.79, O 1.79, O 1.89"], "heights_over_the_clean_slab's_highest_atom_but_H_ang": [-0.6], "slab_bonds_parted": {"O–Ru": 3}, "largest_move_of_a_slab_atom_but_H_ang": 2.16, "bader_charge_e": 2.71, "atoms'_Hirshfeld_moments_muB": [0.0], "moment_of_the_cell_muB": 5.3, "work_function_eV": 5.31}}, "free_atom's_unpaired_electrons": {"PBEsol": 6.0, "r²SCAN+rVV10": 6.0, "RPBE": 6.0}, "bulk_metal_cohesive_energy_eV": {"PBEsol": 9.14, "r²SCAN+rVV10": 8.35, "RPBE": 7.66}, "clean_slab_in_PBEsol": {"work_function_eV": 5.39}, "other_runs": "Those of the lone adatom, the clean slab and the other references are in this pair's record of two atoms, and each smaller cluster's in its own.", "notes_on_the_results": {"doubts": ["On the learned potentials, bonds of the slab parted under 87% of the clusters of four that were let down on it. Such structures are many, so a lower one may well have been missed, for the lone adatom too.", "The clean slab is magnetic in PBEsol, r²SCAN+rVV10 and RPBE, which may be an artefact, and the energies there include whatever of that magnetism the metal quenches."]}, "run_times": ["relaxations with a learned potential, and not DFT, 2 runs (111 atoms): 24 to 45 s each on one shared H100.", "search for a cluster's structures on the learned potential PET-MAD-S v1.6.0 (111 atoms): 2,038 s on 8 vCPUs (AMD EPYC).", "search for a cluster's structures on the learned potential PET-OMat-S v1.0.0 (111 atoms): 1,106 s on 8 vCPUs (Intel Xeon).", "PBEsol points of a first look at a cluster, in the DFT code, 6 runs (111 atoms): 240 to 527 s each on 16 vCPUs (AMD EPYC, AMD EPYC 9755, Intel Xeon).", "PBEsol points of a first look at a cluster (first steps chosen on PET-MAD-S v1.6.0, corrected to them), in the DFT code, 2 runs (111 atoms): 229 to 233 s each on 16 vCPUs (AMD EPYC, Intel Xeon).", "PBEsol points of a first look at a cluster (first steps chosen on PET-OMat-S v1.0.0, corrected to them), in the DFT code (111 atoms): 155 s on 16 vCPUs (AMD EPYC).", "PBEsol points that relax a cluster (first steps chosen on PET-MAD-S v1.6.0, corrected to them), in the DFT code (111 atoms): 103 s on 16 vCPUs (Intel Xeon).", "PBEsol points that relax a cluster (first steps chosen on PET-OMat-S v1.0.0, corrected to them), in the DFT code (111 atoms): 723 s on 16 vCPUs (Intel Xeon).", "PBEsol points that relax a cluster, with the search for lower states (first steps chosen on PET-MAD-S v1.6.0, corrected to them), in the DFT code (111 atoms): 1,076 s on 32 vCPUs (AMD EPYC 9755).", "r²SCAN+rVV10 points that relax a cluster, with the search for lower states (first steps chosen on PET-MAD-S v1.6.0, corrected to them), in the DFT code (111 atoms): 1,537 s on 32 vCPUs (AMD EPYC 9755).", "RPBE points that relax a cluster, with the search for lower states (first steps chosen on PET-MAD-S v1.6.0, corrected to them), in the DFT code (111 atoms): 1,824 s on 32 vCPUs (AMD EPYC 9755).", "PBEsol single points of a cluster lifted off its slab, with the search for lower states, in the DFT code (3 atoms): 56 s on 8 vCPUs (AMD EPYC 9755)."]}